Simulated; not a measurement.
{"formula": "Y4AlSi4", "space_group": "C2/m", "property": "orbital make-up of the electronic states", "method": {"name": "r²SCAN, with Löwdin's projections of the states", "program": "our DFT code", "known_error": "In our tests on 61 crystals, our DFT code and VASP agreed within 0.05 eV on a centre and 1 point on a share nine times in ten, but another choice of orbitals often changes a share by 10 to 60% of itself, and typically moves a centre by 0.1 eV, or by 0.3 for an early metal's d and 0.7 for a metal's p."}, "notes": ["Our DFT code projects the states on free atoms' orbitals, made orthogonal by Löwdin's method, and our own script averages over energy, so counts and shares are approximate.", "A shell's centre is the mean energy of the middle 80% of its filled states, over all its element's atoms, and its marks are the means around their 10% and 90% points. Its count includes its share of the bonds, so a formally empty shell has one too.", "Energies are from the Fermi level, and states are counted down to −17 eV. A shell may have gaps between its marks, so its centre is a mean and needn't be a level. Weight in a distant band can pull a mark far out, and the centre too.", "Densities of states are of both spins, and are converged to about 5%, except beside narrow peaks and in dips. Those at the Fermi level are averaged over about 0.1 eV, so beside a steep edge they take in its tail.", "The rest of the states lies in shells that aren't named, such as most elements' outer s, or in no orbital, as between the atoms. Most metals' empty p shells aren't projected on, so their neighbours' counts and shares take in part of that weight.", "The d shell of Y is wide enough to take in part of the neighbours' states, so its weight in the filled states and at the Fermi level can be too high."], "values": {"filled_shells": {"Y 4d": {"electrons_per_atom": 2.2, "centre_eV": -2.06, "lower_mark_eV": -6.8, "upper_mark_eV": -0.2}, "Al 3p": {"electrons_per_atom": 2.2, "centre_eV": -3.34, "lower_mark_eV": -8.5, "upper_mark_eV": -0.9}, "Si 3p": {"electrons_per_atom": 3.0, "centre_eV": -2.98, "lower_mark_eV": -6.5, "upper_mark_eV": -1.2}}, "states_at_the_fermi_level_per_eV_per_atom": 0.45, "mean_states_per_eV_per_atom_in_ranges_from_the_fermi_level": {"−1.5 to 0 eV": 0.47, "−0.3 to 0 eV": 0.62, "0 to 0.3 eV": 0.39, "0 to 1.5 eV": 0.38}, "shares_at_the_fermi_level_percent": {"Y 4d": 67, "Si 3p": 20, "Al 3p": 3, "the rest": 9}, "states_at_the_fermi_level_per_eV_per_atom_of_its_element": {"Y 4d": 0.67, "Al 3p": 0.13, "Si 3p": 0.2}}, "structure": {"cell": {"a": 10.512, "b": 4.156, "c": 9.198, "beta": 109.98}, "sites": [["Y", "4i", 0.1072, 0, 0.3834], ["Y", "4i", 0.2487, 0, 0.842], ["Al", "2a", 0, 0, 0], ["Si", "4i", 0.3912, 0, 0.388], ["Si", "4i", 0.4597, 0, 0.1601]], "relaxed_in": "r²SCAN", "starting_structure": "a guess, made by putting other elements into another crystal's structure, and relaxing or resizing it with learned potentials"}, "ground_state": {"method": "r²SCAN", "program": "our DFT code", "energy_above_hull_meV_per_atom": 6, "magnetic_order": "none"}, "notes_on_the_results": {"notes": ["Within 1.5 eV of the Fermi level the density of states, per eV and atom and averaged over about 0.1 eV, is highest (0.70) at −0.30 eV. It stays above half of that from −0.62 to +0.62 eV. Within 1.5 eV of the Fermi level it is lowest (0.24) at +0.80 eV."]}, "run_times": {"this_property": ["Our DFT code, r²SCAN single point with density of states (9 atoms, 10×10×10 k-mesh, 18×18×18 k-mesh for the density of states): 88 s on 16 vCPUs (AMD EPYC)."]}}